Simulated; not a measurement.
{"formula": "La6CoCl10", "space_group": "P-1", "property": "orbital make-up of the electronic states", "method": {"name": "r²SCAN+rVV10, with Löwdin's projections of the states", "program": "our DFT code", "known_error": "In our tests on 61 crystals, our DFT code and VASP agreed within 0.05 eV on a centre and 1 point on a share nine times in ten, but another choice of orbitals often changes a share by 10 to 60% of itself, and typically moves a centre by 0.1 eV, or by 0.3 for an early metal's d and 0.7 for a metal's p."}, "notes": ["Our DFT code projects the states on free atoms' orbitals, made orthogonal by Löwdin's method, and our own script averages over energy, so counts and shares are approximate.", "The remaining notes are on the crystal's structure and ground state.", "Without a U, the gap in r²SCAN+rVV10 of a compound with moments on an open d shell can be several times too narrow.", "r²SCAN+rVV10 can choose the wrong magnetic order, or give one to a crystal that really has none."], "caution": "The crystal's structure or ground state is in some doubt; see the notes after the results.", "structure": {"cell": {"a": 7.57, "b": 8.762, "c": 9.447, "alpha": 119.22, "beta": 107.31, "gamma": 98.57}, "sites": [["La", "2i", -0.0042, 0.8358, 0.6423], ["La", "2i", 0.1248, 0.7655, 0.0417], ["La", "2i", 0.4013, 0.2588, 0.181], ["Co", "1a", 0, 0, 0], ["Cl", "2i", 0.1312, 0.8822, 0.3884], ["Cl", "2i", 0.1589, 0.5758, 0.7021], ["Cl", "2i", 0.2599, 0.4572, 0.0347], ["Cl", "2i", 0.4341, 0.3197, 0.5176], ["Cl", "2i", 0.4429, 0.0441, 0.8328]], "relaxed_in": "r²SCAN+rVV10", "starting_structure": "a guess, made by putting other elements into another crystal's structure, and relaxing or resizing it with learned potentials"}, "values": {"filled_shells": null, "shares_of_the_band_edges_percent": null}, "ground_state": {"method": "r²SCAN+rVV10", "program": "our DFT code", "energy_above_hull_meV_per_atom": 44, "magnetic_order": "antiferromagnetic", "kind_of_order_is_decided_in_this_method": false}, "notes_on_the_results": {"notes": ["A run for this analysis departs from the ground state's: a moment differs by 0.99 μB. So one of the two isn't converged, or they are in different states. For that reason its figures, which follow, don't count as the crystal's values. Filled states per atom, of the shells that this analysis covers, with their centre, and in brackets their mean energies around the 10% and the 90% mark: La 5d, 1.8 electrons at −3.19 eV (−6.70 to −0.28); La 4f, 0.2 electrons at −2.97 eV (−6.11 to −0.25); Co 3d, 7.7 electrons at −2.00 eV (−2.46 to −1.52); Cl 3p, 5.4 electrons at −5.83 eV (−6.76 to −4.84). Energies are from the valence-band top, and states are counted down to −12 eV, or −17 for La 5d and Cl 3p. A shell may have gaps between its marks, and a little weight in a distant band can pull either one far out. The d shell of La is wide enough to take in part of its neighbours' states, so its count can be too high. The f shell of La is empty in the free atom, so what is counted in it is mixed in from other states, and depends much on the projection.", "A run for this analysis departs from the ground state's: a moment differs by 0.99 μB. So one of the two isn't converged, or they are in different states. For that reason its figures, which follow, don't count as the crystal's values. States within 0.3 eV of the valence-band top: 71% La 5d, 8% La 4f, 5% Cl 3p and 15% in other orbitals. The highest filled state itself is 69% La 5d, 9% La 4f, 7% Cl 3p and 15% in other orbitals. The d shell of La is wide enough to take in part of its neighbours' states, so its share can be too high. The f shell of La is empty in the free atom, so its share depends much on the projection. States within 0.3 eV of the conduction-band bottom: 62% La 5d, 17% La 4f, 8% Co 3d, 4% Cl 3p and 8% in other orbitals. The lowest empty state itself is 71% La 5d, 10% La 4f, 3% Cl 3p, 2% Co 3d and 14% in other orbitals. The analysis covers only La 5d, La 4f, Co 3d and Cl 3p, so any other shell, such as the s of La and Co, counts among the other orbitals, however large its part.", "The remaining notes are on the crystal's structure and ground state.", "The crystal's relaxation moved far from the starting structure.", "The magnetic order is undecided, since the lowest states are too close to rank with confidence. The spins lie 7.6 Å or more apart and hardly couple, so they would be paramagnetic at all but the lowest temperatures.", "The gap depends on the order: in r²SCAN+rVV10 and on the same k-points, another state, with a net moment of 1.0 μB per formula unit, has a gap that is 0.08 eV narrower."]}, "run_times": {"this_property": ["Our DFT code, r²SCAN+rVV10 single point with density of states, 2 runs (34 atoms, 192-point k-mesh for the density of states, spin-polarised): 12 min (48 k-points) and 16 min (90 k-points) on 16 vCPUs (Intel Xeon)."]}}